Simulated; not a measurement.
{"property": "migration barrier, by several methods", "host": "GaP", "host_structure": "zinc-blende", "defect": "interstitial Mg", "charge": 2, "unpaired_electrons": 0, "definition": "The highest point of the lowest path that was found on which the guest can travel without end in at least one direction, counted from the defect's lowest form (a form is a relaxed local minimum), at a fixed charge and spin. As for diffusion in equilibrium, the path needn't pass through that form, though a guest that starts there has to get out of it first. The guest may take a host atom's site while that atom stays beside it (within 3.3 Å for the lowest form, unless the path has a lower one, and about 4.7 Å on the way, or 0.3 Å more in the larger cell). It leaves out the energy to form the defect, and any trapping at others. That path is r²SCAN's, for travel in all three dimensions. Only this charge was tried. It needn't be the stable one at a given Fermi level.", "in_every_method": "The structures are r²SCAN's, in fixed supercells on the host's r²SCAN lattice, and the other methods' values are at those. A method shares the doubts of those that it builds on. There is no zero-point, thermal or spin–orbit term, and the two functionals have no added dispersion term. The values are for supercells with no spin polarisation, and a state with opposite moments on two parts of the defect can be lower. A charged cell has a uniform background, and no correction, which would nearly cancel in a barrier.", "check_against_measurements": "The measured barriers were of guests and vacancies, mostly in silicon, all under 2.1 eV, and none of a halogen. RPA+ and CCSD(T) came no nearer than r²SCAN. The search can miss a lower form or path, which no later method would mend, and a measured barrier can include trapping or be along a harder direction.", "methods": [{"method": "r²SCAN", "program": "dft", "how": "Plane-wave PAW DFT, on the host's r²SCAN lattice, with the supercell fixed and all atoms free. Forms were relaxed from many starts and joined by climbing-image elastic bands, in r²SCAN at 420 eV, in 64 sites with 2×2×2 k-points. The search then went on from its low forms and hops in 216 sites with one mean-value k-point. In all it took 42 relaxations and 10 bands in r²SCAN. r²SCAN's barrier is from single points on the deciding structures, at 520 eV with 2×2×2 k-points. Those runs were made earlier, and aren't among the times below.", "known_error": "It missed 20 measured barriers in covalent semiconductors by 0.11 eV on average (at worst 0.75 too low).", "barrier_eV": 1.03}, {"method": "HSE06", "program": "dft", "how": "r²SCAN's value, plus the change from r²SCAN to HSE06 in self-consistent single points, in 64 sites at 520 eV with 2×2×2 k-points.", "known_error": "It missed 20 measured barriers in covalent semiconductors by 0.14 eV on average (at worst 0.76 too low).", "barrier_eV": 1.05}, {"method": "RPA+ on r²SCAN's orbitals", "program": "dft", "how": "r²SCAN's value, plus the change from r²SCAN to exact exchange with random-phase correlation and a local short-range correction, evaluated once on r²SCAN's orbitals. That is for the whole cell of 64 sites at 500 eV, without the cores' correlation, at the one k-point (½, ½, 0).", "known_error": "It missed 19 measured barriers in covalent semiconductors by 0.11 eV on average (at worst 0.78 too low). Another k-point moved its change by up to 0.24 eV in a test with a small gap, and by 0.03 or less in four others.", "barrier_eV": 1.05, "each_run_with_its_scf": ["27.3 minutes on 32 vCPUs, with 18 GiB", "9.9 minutes on 32 vCPUs, with 18 GiB"]}, {"method": "RPA+ on HSE06's orbitals", "program": "dft", "how": "HSE06's value, plus the change from HSE06 to exact exchange with random-phase correlation and a local short-range correction, evaluated once on HSE06's orbitals. That is for the whole cell of 64 sites at 500 eV, without the cores' correlation, at the one k-point (½, ½, 0).", "known_error": "It missed 20 measured barriers in covalent semiconductors by 0.11 eV on average (at worst 0.77 too low). Other k-points moved its change by up to 0.05 eV in five hops in Si and Ge.", "barrier_eV": 1.05, "each_run_with_its_scf": ["19.9 minutes on 32 vCPUs, with 24 GiB", "21.8 minutes on 32 vCPUs, with 24 GiB"]}, {"method": "CCSD(T) embedded in RPA+", "program": "dft", "how": "The value in RPA+ on HSE06's orbitals, plus the change when coupled cluster with singles, doubles and perturbative triples replaces it for 70 electrons on and around 1 Mg, 4 P and 3 Ga, in the same cell and at the same k-point. It keeps about 8 to 11 virtual natural orbitals for each occupied one, with an MP2 correction for more. The rest of the crystal stays in RPA+.", "known_error": "It missed 20 measured barriers in covalent semiconductors by 0.11 eV on average (at worst 0.73 too low). A larger region or more virtual orbitals moved it by up to 0.03 eV in five simple closed-shell hops.", "doubts": ["Some of these results are doubtful; see the notes after them."], "barrier_eV": 1.05, "each_run_with_its_scf_and_rpa": ["72.3 minutes on 32 vCPUs, with 42 GiB", "67.2 minutes on 32 vCPUs, with 42 GiB"], "notes_on_the_results": {"doubts": ["The region's orbitals weren't clearly set apart from the rest in both structures, so the two regions may not be alike."]}}], "warnings_in_those_runs": {"correlation_precision": "With these settings, the correlated method runs partly below double precision."}, "structures": {"about": "r²SCAN's places in the smaller cell, in Å, of the atoms near the change, at the minimum and then at the saddle, where like atoms are paired by nearness. The saddle needn't lie beside the minimum, so the arrows needn't show a single hop, and an atom's periodic image may be nearer to the guest than the place that is shown. A star marks CCSD(T)'s region.", "unit_cell_ang": [[5.451, 0.0, 0.0], [0.0, 5.451, 0.0], [0.0, 0.0, 5.451]], "supercell_ang": [[0.0, 0.0, 10.902], [10.902, 0.0, 0.0], [0.0, 10.902, 0.0]], "atoms": ["Mg* 0.00 0.00 0.00 → 0.69 0.69 -0.69", "P* 1.41 1.40 1.40 → 1.41 1.41 1.46", "P* 1.40 -1.41 -1.40 → 1.41 -1.46 -1.41", "P* -1.40 1.40 -1.41 → -1.46 1.41 -1.41", "P* -1.41 -1.40 1.40 → -1.34 -1.34 1.33", "Ga* 2.85 0.00 0.00 → 2.99 -0.10 0.09", "Ga* 0.00 2.85 0.00 → -0.10 2.99 0.09", "Ga* 0.00 0.00 -2.85 → -0.10 -0.10 -2.99", "Ga 0.00 0.00 2.85 → 0.00 0.00 2.76", "Ga -2.85 0.00 0.00 → -2.76 0.00 0.00", "Ga 0.00 -2.85 0.00 → 0.00 -2.76 0.00"]}, "run_times": ["r²SCAN single point, in the DFT code, 2 runs (65 atoms): 15 to 23 s each on 16 vCPUs (AMD EPYC).", "HSE06 single point, in the DFT code, 2 runs (65 atoms): 97 to 98 s each on 16 vCPUs (AMD EPYC).", "RPA+ single point on r²SCAN's orbitals, in the DFT code, 2 runs (65 atoms): 594 to 1,639 s each on 32 vCPUs (AMD EPYC).", "RPA+ single point on HSE06's orbitals, in the DFT code, 2 runs (65 atoms): 1,196 to 1,311 s each on 32 vCPUs (AMD EPYC).", "CCSD(T) within RPA+ single point on HSE06's orbitals, in the DFT code, 2 runs (65 atoms): 4,032 to 4,342 s each on 32 vCPUs (AMD EPYC)."]}